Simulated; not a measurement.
{"formula": "Cm4O3Br4", "space_group": "Pmm2", "property": "magnetic ordering temperature, exchange couplings and magnons", "method": {"name": "r²SCAN linear response, with a classical Monte Carlo", "program": "The DFT code and UppASD 6.0.2", "known_error": "Our tests had too few crystals with such spins to give its error."}, "notes": ["These values belong to the calculated collinear order, which may well not be the real one, and another order would have others.", "The spins are turned slightly, with all the electrons free to relax, and the energy is mapped on E = −Σ J e·e over pairs of unit vectors, so a positive J favours parallel spins.", "The response is on a k-mesh of 108 points, with 122 empty bands and a smearing of 0.05 eV.", "The Curie–Weiss temperature is much rougher than an ordering temperature, and can have the wrong sign where couplings compete.", "With the same couplings, quantum spins S would have mean-field and Curie–Weiss temperatures (S + 1)/S times as large as these classical ones.", "An element's sites are numbered as they come in the structure.", "The remaining notes are on the crystal's structure and ground state.", "Nearly all the compounds of Cm from which the hull is built are copies of like elements' compounds, so a missing competing phase is likelier than usual.", "r²SCAN+rVV10 can choose the wrong magnetic order, or give one to a crystal that really has none."], "caution": "Some of these results are doubtful; see the notes after them.", "structure": {"cell": {"a": 3.888, "b": 7.791, "c": 8.07}, "sites": [["Cm", "1a", 0, 0, 0], ["Cm", "1b", 0, 0.5, 0.0092], ["Cm", "2h", 0.5, 0.2523, 0.6988], ["O", "1c", 0.5, 0, 0.8502], ["O", "2g", 0, 0.2591, 0.8517], ["Br", "1a", 0, 0, 0.508], ["Br", "1b", 0, 0.5, 0.507], ["Br", "2h", 0.5, 0.2468, 0.1967]], "relaxed_in": "r²SCAN+rVV10", "starting_structure": "a guess, made by putting other elements into another crystal's structure, with its cell estimated from like compounds, by learned potentials and a fit to DFT's volumes"}, "values": {"curie_temperature_K": null}, "ground_state": {"method": "r²SCAN+rVV10", "program": "dft", "energy_above_hull_meV_per_atom": 13, "magnetic_order": "ferrimagnetic"}, "notes_on_the_results": {"notes": ["Because of the f moments of Cm, none of the figures below is given as a value.", "In this calculation it is an insulator. Its spins are Cm1 6.97, Cm2 7.04 and Cm3 7.01 μB, with what they induce around them. Spin–orbit coupling is left out, and the functional describes the f moments of Cm badly, so what follows may be far from the truth.", "The chief couplings in meV, each with the first atom's number of such neighbours and how their spins lie: Cm1–Cm3 −6.4 (4 at 3.68 Å, opposed); Cm2–Cm3 −10.4 (4 at 3.71 Å, opposed), +0.05 (4 at 6.20 Å, opposed); Cm3–Cm3 +1.1 (1 at 3.86 Å, parallel), −6.3 (2 at 3.89 Å, parallel), −4.5 (1 at 3.93 Å, parallel); Cm1–Cm1 −3.2 (2 at 3.89 Å, parallel); Cm2–Cm2 −2.7 (2 at 3.89 Å, parallel); Cm1–Cm2 −4.6 (2 at 3.90 Å, parallel). They are chosen by strength, number and nearness, and the strongest left out is Cm2–Cm3 +0.6 (4 at 6.63 Å, opposed).", "All of one atom's couplings add up to: Cm1 +11.0, Cm2 +25.3, Cm3 +15.8 meV. In such a sum each counts as positive where it favours this order. The model fades them out between 7 and 14 Å, and each sum is of the faded ones, though the chief couplings are given whole. In the model, parallel spins lie 32 meV per spin above this order, with the structure held.", "Cooled in UppASD, the model ends in a spiral or canted state, 2.4 meV per spin below this order. That gain is 21.9% of the cooled state's energy. In that state the Cm1–Cm3 pairs at 3.68 Å that are opposed in this order have a mean cosine of 0.00, and the Cm2–Cm3 pairs at 3.71 Å that are opposed in this order have a mean cosine of −0.51.", "In a classical Monte Carlo (UppASD) the cooled state orders at 26 K, against 99 K in mean field. That state isn't the collinear order that was calculated. Couplings from small turns may not hold so far from the calculated order, so they suggest only that turning some spins would lower it. In one direction its order has next to no stiffness, since its layers or chains are hardly coupled or since couplings cancel, and a lone layer or chain of such spins never quite orders. So the Monte Carlo's figure is only an estimate: the temperature at which the order spreads across the finite sample that was simulated, or across one of its layers. Whether and where the real crystal orders would depend on its anisotropy and on quantum fluctuations, which are left out. The Curie–Weiss temperature is −181 K for these classical spins.", "The remaining notes are on the crystal's structure and ground state.", "Its opposed Cm moments are equal, as in an antiferromagnet, and it counts as ferrimagnetic only because no symmetry relates their sites.", "At its size, the gap in r²SCAN+rVV10 is typically 20 to 40% too narrow, by our tests, and can be under half the real one."]}, "run_times": {"this_property": ["r²SCAN single point (11 atoms, 72 k-points, spin-polarised, light settings): 70 s on 4 vCPUs (Intel Xeon).", "r²SCAN single point with exchange couplings (11 atoms, 108 k-points, spin-polarised): 5.2 min on 16 vCPUs (Intel Xeon).", "UppASD, classical Heisenberg Monte Carlo temperature scan with the model's ground state (4 spins and 360 couplings per cell, supercells of some thousands of spins): 81 s on 16 vCPUs (AMD EPYC).", "Together these used 1.8 vCPU-hours."]}}